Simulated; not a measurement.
{"formula": "MnRuAl12", "space_group": "Amm2", "property": "magnetic ground state among collinear orders", "method": {"name": "r²SCAN", "program": "dft", "known_error": "On metals of V to Ni other than oxides and halides in our tests, it told rightly whether a magnet has a net moment or is an antiferromagnet in 82 of 96, made strong magnets' net moments 14% too large on average, and gave moments to 13 of 22 that have no magnetic order. Its competing phases and elements may have used any of our builds. Put on one zero, their energies agreed within 0.13 meV per atom in nine of ten, but about one magnetic run in fifty ended in another state."}, "notes": ["The moments are spins alone, and a site's is that within a sphere whose radius is about 0.4 of its atom's shortest bond.", "Plain r²SCAN's moments in the antiferromagnetic metals that we tested were about right where the measured ones are large, but 1 to 2 μB too high where those are about 2 μB or less. Plain r²SCAN also gives moments, small or large, to many metals that have no magnetic order."], "structure": {"cell": {"a": 8.844, "b": 7.482, "c": 6.467}, "sites": [["Mn", "2a", 0, 0, 0], ["Ru", "2b", 0.5, 0, 0.0763], ["Al", "4c", 0.1485, 0, 0.6827], ["Al", "4c", 0.3468, 0, 0.398], ["Al", "4d", 0, 0.1822, 0.3271], ["Al", "4e", 0.5, 0.1816, 0.7414], ["Al", "8f", 0.2461, 0.1771, 0.0366]], "relaxed_in": "r²SCAN", "starting_structure": "a guess, made by putting other elements into another crystal's structure, and relaxing or resizing it with learned potentials"}, "values": {"magnetic_order": "antiferromagnetic", "kind_of_order_is_decided_in_this_method": true, "net_moment_μB_per_formula_unit": 0.0, "site_moments_μB": {"Mn": [1.08, -1.08]}}, "ground_state": {"method": "r²SCAN", "program": "dft", "energy_above_hull_meV_per_atom": 7}, "notes_on_the_results": {"notes": ["Spins are opposed in half of the Mn–Mn pairs at 4.94 Å and in all at 6.47 Å. The spins form alternating (011) layers, 4.9 Å apart.", "This is the lowest state found from five collinear starts. With the two compared states relaxed and with the full k-points, this state lies 6.2 meV per Mn below parallel spins."]}}